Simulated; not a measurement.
{"title": "Diffusion of Cl through TiAl, as an interstitial", "series": ["Cl in intermetallic compounds, between the sites", "Light impurities in TiAl, between the sites"], "method": "Plane-wave PAW DFT in VASP 6.6.1, in a neutral periodic cell of the ideal crystal, of fixed size, with no spin–orbit coupling. The supercells have no spin, though PBEsol tested the guest's main structures for a moment. The learned potentials PET-MAD-S 1.6 and PET-OMat-S 1.0 proposed structures and shaped the optimiser's steps, and give none of the values. r²SCAN relaxed them with quicker settings: a coarse 2×2×2 k-mesh, a smearing of 0.2 eV, a cutoff of 400 eV, and softer PAW datasets, some with fewer semicore shells. Those also gave the guest's force constants, by central differences with the host held still. Its final energies are single points at 500 eV, with the recommended or harder datasets, on a 5×5×4 mesh in the coarse mesh's density (Harris's energy), extrapolated from a smearing of 0.1 eV to none. For those each structure was given any symmetry that it had within 0.1 Å, and stretched to those datasets' lattice, which was relaxed at 800 eV. r²SCAN+rVV10, PBEsol and RPBE gave single points at those structures on the coarse mesh, stretched to each one's own lattice (for r²SCAN+rVV10 only to first order, by the pressure), and take r²SCAN's correction for the mesh and its force constants. Each relaxed its own gases and elements.", "search": "Between them the potentials found 15 forms and tried 128 paths. r²SCAN's runs on those that could matter numbered 17 for single points, 2 for relaxations and 11 for searches for saddles. Each new saddle that converged was followed down to its ends. Twenty random cases were searched again, harder and from another seed but with the same potentials. They gave no path that was over 0.02 eV (1%) lower. The guest may push out a host atom that stays near, but the crystal has no other defect. In a real film, grain boundaries are often much faster than the lattice.", "definitions": "A migration barrier is the highest saddle of the lowest path found on which the guest can travel without end in those directions, over its lowest form. Directions are on the conventional cell's three axes. The diffusivity is a lone interstitial's, from harmonic transition-state theory for each hop found, summed over the crystal's network of them. It counts only the guest's own vibrations, and leaves out the host's, tunnelling, recrossing, expansion, melting and changes of phase. The theory fails where a barrier is under a few kT, and an error of 0.1 eV is 0.75 decades at 400 °C. The activation energy and D₀ are those of the tangent to ln D against 1/kT. The permeability is the interstitials' steady flux times a film's thickness, with 1 bar of each named gas on one side and no guest on the other. It assumes a dilute solution, surfaces in equilibrium with the gases, and that no compound of the guest forms, so under a reactive gas it's only a coefficient, to be scaled down to the guest's real activity. A relaxation volume is the defect's swelling of the crystal at a fixed shape: the rise in the cell's pressure times its volume, over the bulk modulus for an even scaling of the perfect crystal. A free crystal's can differ much where the crystal is anisotropic or its atoms shift under pressure, and a small one even in sign. The strain energy is roughly what the even swelling would release, and hasn't been taken off.", "known_errors": "We found no sound measurement for this sort of guest and host, so these values are unchecked. In tests, a still finer mesh moved barriers by up to 0.04 eV (3%) in eight cases, harder datasets at 600 eV by up to 0.01 eV (1%) in six, and a self-consistent density by as much in five. The fine mesh's own correction can be 0.2 eV (about 10%), so the path that the coarse one chose may not be quite the lowest. The cell's size wasn't tested. Relaxation volumes come from the coarse mesh, and were up to 12% off for five interstitials, and probably about 20% for copper's vacancy, though one doubtful test gave 50%. A hop that seemed to lie well under the highest had only one single point, which can miss its top.", "doubts": ["In tests with spin in another program, r²SCAN gave this crystal moments, alone or around a vacancy, which are probably an error of that functional. These runs leave them out."], "host": {"name": "TiAl", "structure": "CuAu type", "space_group": "P4/mmm (123)", "r²SCAN lattice constants, Å": [2.812, 2.812, 4.065], "r²SCAN bulk modulus, under a uniform stretch with no relaxation, GPa": 121, "supercell": "96 sites, about 11 Å or more from their images", "formation energy, eV per atom": {"r²SCAN": -0.45, "r²SCAN+rVV10": -0.45, "PBEsol": -0.41, "RPBE": -0.4}, "r²SCAN mean Bader charges, e": {"Ti": 0.76, "Al": -0.76}}, "traps": "In r²SCAN, the Al vacancy binds this guest by 3.45 eV. In r²SCAN, the Ti vacancy binds this guest by 2.58 eV. That vacancy isn't a plain one: with the guest a host atom takes another element's site. With vacancies in equilibrium, r²SCAN has at most about 10^-5 of the guests as interstitials at 400 °C. So a measured diffusivity would be that much lower, unless the guest moves faster with vacancies, which wasn't calculated. Such traps lower the effective diffusivity, but not the steady permeation by interstitials.", "values": {"migration barrier in all three dimensions, eV": {"static": {"r²SCAN": 1.71, "r²SCAN+rVV10": 1.72, "PBEsol": 1.72, "RPBE": 1.56}, "with zero-point energies": {"r²SCAN": 1.69, "r²SCAN+rVV10": 1.69, "PBEsol": 1.69, "RPBE": 1.53}}, "agreement": "r²SCAN, r²SCAN+rVV10, PBEsol and RPBE put the lowest static barrier from 1.56 to 1.72 eV, a spread of 9% of r²SCAN's value.", "diffusivity in the fastest direction": {"direction, in r²SCAN at 400 °C": "along [0 0 1]", "log₁₀ D, with D in m²/s": {"100 °C": {"r²SCAN": -28.7, "r²SCAN+rVV10": -28.8, "PBEsol": -28.8, "RPBE": -26.6}, "400 °C": {"r²SCAN": -18.4, "r²SCAN+rVV10": -18.4, "PBEsol": -18.5, "RPBE": -17.2}, "800 °C": {"r²SCAN": -13.6, "r²SCAN+rVV10": -13.7, "PBEsol": -13.7, "RPBE": -12.9}}, "activation energy at 400 °C, eV": {"r²SCAN": 1.71, "r²SCAN+rVV10": 1.71, "PBEsol": 1.72, "RPBE": 1.55}, "log₁₀ D₀ at 400 °C, with D₀ in m²/s": {"r²SCAN": -5.6, "r²SCAN+rVV10": -5.6, "PBEsol": -5.6, "RPBE": -5.6}}, "diffusivity in the slowest direction": {"direction, in r²SCAN at 400 °C": "within the (0 0 1) plane", "log₁₀ D, with D in m²/s": {"100 °C": {"r²SCAN": -29.0, "r²SCAN+rVV10": -29.1, "PBEsol": -29.2, "RPBE": -26.9}, "400 °C": {"r²SCAN": -18.7, "r²SCAN+rVV10": -18.8, "PBEsol": -18.9, "RPBE": -17.5}, "800 °C": {"r²SCAN": -13.9, "r²SCAN+rVV10": -14.0, "PBEsol": -14.1, "RPBE": -13.2}}, "activation energy at 400 °C, eV": {"r²SCAN": 1.71, "r²SCAN+rVV10": 1.72, "PBEsol": 1.71, "RPBE": 1.55}, "log₁₀ D₀ at 400 °C, with D₀ in m²/s": {"r²SCAN": -5.9, "r²SCAN+rVV10": -5.9, "PBEsol": -6.1, "RPBE": -5.9}}, "log₁₀ of the permeability in the fastest direction, in atoms m⁻¹ s⁻¹": {"under Cl₂": {"100 °C": {"r²SCAN": -33.4, "r²SCAN+rVV10": -31.3, "PBEsol": -26.8, "RPBE": -34.4}, "400 °C": {"r²SCAN": -10.4, "r²SCAN+rVV10": -9.2, "PBEsol": -6.7, "RPBE": -11.0}, "800 °C": {"r²SCAN": 0.3, "r²SCAN+rVV10": 1.1, "PBEsol": 2.6, "RPBE": 0.0}}, "under HCl and H₂": {"100 °C": {"r²SCAN": -46.7, "r²SCAN+rVV10": -44.5, "PBEsol": -39.6, "RPBE": -46.8}, "400 °C": {"r²SCAN": -18.0, "r²SCAN+rVV10": -16.7, "PBEsol": -14.0, "RPBE": -18.1}, "800 °C": {"r²SCAN": -4.6, "r²SCAN+rVV10": -3.8, "PBEsol": -2.1, "RPBE": -4.6}}}}, "the lowest form, in r²SCAN": {"form": "The guest lies 1.32 Å from the nearest site, which is one of Al. Site with no atom of its own within 0.7 Å: Al (1.3 Å from the guest). An atom of Al (2.1 Å from the guest) lies off the sites, or shares one.", "guest's nearest atoms' distances, Å": {"Al": [2.14], "Ti": [2.32, 2.32, 2.32, 2.32]}, "guest's Bader charge, e": -1.35, "guest's Bader volume, Å³": 17.2, "quanta of the guest's vibrations, meV": [43, 43, 49], "relaxation volume, Å³": 22.5, "strain energy of the fixed cell, eV": 0.12, "atoms around the guest (x y z from it, Å)": "Al 0.00 0.00 -2.14; Ti -1.52 1.52 0.88; Ti -1.52 -1.52 0.88; Ti 1.52 1.52 0.88; Ti 1.52 -1.52 0.88; Al 0.00 0.00 2.84; Al -2.83 0.00 -1.39; Al 2.83 0.00 -1.39; Al 0.00 2.83 -1.39; Al 0.00 -2.83 -1.39"}, "the highest saddle for travel in all three dimensions, in r²SCAN": {"on a hop in which": "the guest moves 1.77 Å and an atom of Al moves 1.21 Å", "form": "The guest lies 1.42 Å from the nearest site, which is one of Al. Sites with no atom of their own within 0.7 Å: Al (1.4 Å from the guest), Ti (1.4 Å from the guest). An atom of Al (2.1 Å from the guest) lies off the sites, or shares one. An atom of Ti (2.1 Å from the guest) lies off the sites, or shares one.", "guest's nearest atoms' distances, Å": {"Al": [2.11, 2.59, 2.59], "Ti": [2.14, 2.44, 2.44]}, "guest's Bader charge, e": -1.38, "guest's Bader volume, Å³": 17.8, "quanta of the guest's vibrations across the path, meV": [24, 58], "relaxation volume, Å³": 23.6, "strain energy of the fixed cell, eV": 0.14, "atoms around the guest (x y z from it, Å)": "Al -1.21 1.21 -1.24; Ti 0.98 -0.98 1.64; Ti -2.09 -0.61 1.09; Ti 0.61 2.09 1.09; Al 2.26 0.82 -0.97; Al -0.82 -2.26 -0.97; Al 2.07 -2.07 -0.88; Ti 0.63 -0.63 -2.99; Al -0.76 0.76 3.16; Ti -2.25 2.25 1.17"}, "path": {"about": "These hops can be repeated without end, with any steps between forms that differ by under 0.35 Å, which are taken to have no barrier and aren't listed. Energies here are r²SCAN's with the quicker settings, which can be 0.1 eV or more off, over form A, which is the lowest. A form with no energy wasn't fully relaxed in DFT, and its shape may be a learned potential's.", "forms": {"A": {"energy, eV": 0.0, "form": "The guest lies 1.32 Å from the nearest site, which is one of Al. Site with no atom of its own within 0.7 Å: Al (1.3 Å from the guest). An atom of Al (2.1 Å from the guest) lies off the sites, or shares one.", "guest's nearest atoms' distances, Å": {"Al": [2.14], "Ti": [2.32, 2.32, 2.32, 2.32]}}, "B": {"energy, eV": null, "form": "The guest lies 1.25 Å from the nearest site, which is one of Al. Site with no atom of its own within 0.7 Å: Al (1.3 Å from the guest). An atom of Al (2.2 Å from the guest) lies off the sites, or shares one.", "guest's nearest atoms' distances, Å": {"Al": [2.16, 2.36, 2.42], "Ti": [2.32, 2.36]}}}, "hops": [{"from": "A", "to": "B", "in which": "the guest moves 1.77 Å and an atom of Al moves 1.21 Å", "top, eV": 1.75}, {"from": "B", "to": "B", "in which": "the guest moves 0.97 Å", "top, eV": 1.49}, {"from": "B", "to": "A", "in which": "the guest moves 1.77 Å and an atom of Al moves 1.21 Å", "top, eV": 1.75}]}, "run_times": ["a perfect crystal, relaxed in r²SCAN in VASP, 4 runs (1 to 2 atoms): 39 to 251 s each on 32 vCPUs (AMD EPYC).", "a perfect crystal, relaxed in PBEsol in VASP, 3 runs (1 to 2 atoms): 27 to 151 s each on 32 vCPUs (AMD EPYC, Intel Xeon).", "a perfect crystal, relaxed in RPBE in VASP, 3 runs (1 to 2 atoms): 27 to 138 s each on 32 vCPUs (AMD EPYC).", "a perfect crystal, relaxed in r²SCAN+rVV10 in VASP, 3 runs (1 to 2 atoms): 52 to 262 s each on 32 vCPUs (AMD EPYC).", "a reference gas, relaxed in r²SCAN in VASP, with its vibrations, 3 runs (2 atoms): 197 to 272 s each on 16 vCPUs (AMD EPYC).", "a reference gas, relaxed in PBEsol in VASP, with its vibrations, 3 runs (2 atoms): 118 to 195 s each on 16 vCPUs (AMD EPYC).", "a reference gas, relaxed in RPBE in VASP, with its vibrations, 3 runs (2 atoms): 90 to 118 s each on 16 vCPUs (AMD EPYC).", "a reference gas, relaxed in r²SCAN+rVV10 in VASP, with its vibrations, 3 runs (2 atoms): 550 to 918 s each on 16 vCPUs (AMD EPYC).", "single points in r²SCAN and r²SCAN+rVV10 in VASP, with Bader charges by critic2, and r²SCAN's levels on the fine mesh, 5 runs (96 to 97 atoms): 2,918 to 7,224 s each on 32 vCPUs (AMD EPYC, Intel Xeon).", "a PBEsol single point in VASP, on the coarse mesh, 5 runs (96 to 97 atoms): 447 to 834 s each on 16 vCPUs (AMD EPYC).", "a RPBE single point in VASP, on the coarse mesh, 5 runs (96 to 97 atoms): 536 to 865 s each on 16 vCPUs (AMD EPYC).", "a search for forms and paths with the learned potential PET-MAD-S 1.6, which only proposes structures (97 atoms): 1,056 s on 8 vCPUs (AMD EPYC).", "a search for forms and paths with the learned potential PET-OMat-S 1.0, which only proposes structures (97 atoms): 439 s on 8 vCPUs (AMD EPYC).", "the choice of the next runs, with any further paths from the learned potential PET-MAD-S 1.6, 11 runs: 2 to 325 s each on 4 vCPUs (AMD EPYC, Intel Xeon).", "a r²SCAN single point in VASP, to screen a proposed structure, 17 runs (97 atoms): 516 to 1,470 s each on 16 vCPUs (AMD EPYC, Intel Xeon).", "a r²SCAN relaxation in VASP, with the guest's force constants, 2 runs (97 atoms): 2,262 to 3,794 s each on 32 vCPUs (AMD EPYC, Intel Xeon).", "a r²SCAN search for a saddle in VASP, with the guest's force constants and a descent to its ends, 10 runs (97 atoms): 1,161 to 10,443 s each on 32 vCPUs (AMD EPYC).", "a r²SCAN search for a saddle in VASP, from an elastic band, with the guest's force constants and a descent to its ends (97 atoms): 2,666 s on 32 vCPUs (Intel Xeon).", "PBEsol single points in VASP, with and without spin, 2 runs (97 atoms): 1,362 to 1,737 s each on 16 vCPUs (AMD EPYC, Intel Xeon)."]}